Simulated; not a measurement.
{"material": "I4/mmm Pt₂Si(100) on P2₁/c ZrO₂(111)", "family": "metals on semiconductors and insulators", "design": {"substrate": "ZrO2", "film": "Pt2Si", "fit": 1}, "method": "One abrupt interface between two stoichiometric slabs in vacuum, at 0 K, with the film strained to the substrate. Indices are on the axes of each space group's standard setting. Each crystal was relaxed beforehand in r²SCAN+rVV10 in VASP. The learned potential PET-MAD ranked its faces and endings, and with D3 chose the arrangement, and but for magnetic metals and some other magnets set the film's thinning and inner displacements and each slab's far face, which DFT holds as they are. r²SCAN+rVV10 in our DFT code (PAW, 480 eV, dipole correction) relaxed up to 6 Å on each side of the interface, and the same atoms of each slab alone, for up to three pairs of endings. The values are those of the pair with the highest work of separation less the cost of its two cuts, which is the potential's less what the bare slabs gain in DFT. Band edges are those of the unstrained bulk crystals in HSE06, plus any spin–orbit shift from r²SCAN in VASP, lined up by the atoms' potentials in each slab's middle, and followed to the interface along any field there.", "check_against_measurements": {"summary": "The barriers were compared with published measurements on 249 pairs, whatever face was measured and with a pair's two barriers related by its measured gap, and were 0.45 eV off for electrons and 0.53 for holes (root mean square), with the largest misses on wide gaps. Their differences between two substrates under one metal beat predicting none, though for electrons only narrowly without the gaps of over 5 eV, but those between two metals on one substrate didn't: they were 0.44 eV off against 0.38, though 70% of those measured at 0.2 eV or more had the right sign. The works were compared with those of 62 pairs, mostly from liquid drops on ceramics or glass and then raised by 28% (the median by which the solid metals' calculated surface energies exceed their liquids' measured surface tensions), and were 0.76 J/m² too high on average, most of all on nitrides, SiC and diamond, and their differences were worse than predicting none (1.04 against 0.54 J/m²). The dipole is unchecked. Where two metals' barriers were calculated to differ by 0.65 eV or more, the measured difference was typically a third of that, so a ranking of metals is the calculation's, and may not hold in real contacts. The 25 electron barriers that were calculated at 0.6 eV or less, with 1.5 eV or more for holes, were 0.5 eV too low on average. About a fifth of the library was added after this comparison: most of its magnets, ordered alloys and semimetals, every crystal of over 24 atoms, and those with Pr, Nd or a noble gas. Eleven electron barriers with those metals, seven of them Cr's, were then 0.77 eV off, or 0.43 without Cr on BN, which was 2.2 eV too low. Three more were stopped unfinished.", "properties": {"electron barrier": {"bar": "missed, with an error in a change of substrate of 0.63 eV, against a bar of 0.40 and 1.31 for predicting no change", "least_change_taken_as_resolved": "0.65 eV"}, "hole barrier": {"bar": "missed, with an error in a change of substrate of 0.80 eV, against a bar of 0.40 and 1.71 for predicting no change", "least_change_taken_as_resolved": "0.8 eV"}}, "failed": {"a barrier's change between two metals on one substrate": "an error of 0.44 eV, against a bar of 0.40 and 0.38 for predicting no change", "work of separation": "an error in a change of 1.04 J/m², against a bar of 0.45 and 0.54 for predicting no change"}}, "known_limit": "Against measurements of liquid metals on crystals with a gap, this method's works of separation did worse than predicting no change. They are those of ideal, clean faces, and can be many times the measured ones, above all on diamond, SiC and nitrides.", "warnings": ["Nothing tests how far the two crystals would react in time, or whether this interface could be grown. Other faces, endings or oxygen contents can give very different values."], "caution": "Some of these results are doubtful; see the notes after them.", "substrate": {"formula": "ZrO2", "space_group": "P2_1/c", "lattice_lengths_A": [5.141, 5.22, 5.318], "face": "(111)", "cells_in_the_ending": 1, "outer_planes_before_relaxing": "O₂, O₂ at 0.6 Å, Zr₃ at 1.1 Å, Zr at 1.4 Å", "on_the_relaxed_bare_face": "each element's outermost atom lies at a depth of 0.0 Å for O and 0.9 Å for Zr", "hse06_gap_eV": 5.2, "r2scan_rvv10_gap_without_spin_orbit_coupling_eV": 4.13, "spin_orbit_coupling_included": true, "bare_ionisation_energy_eV": 7.91, "bare_electron_affinity_eV": 2.71}, "film": {"formula": "Pt2Si", "space_group": "I4/mmm", "lattice_lengths_A": [3.938, 3.938, 5.954], "face": "(100)", "cells_in_the_ending": 1, "outer_planes_before_relaxing": "Pt₂Si, Pt₂Si at 2.0 Å", "on_the_relaxed_bare_face": "each element's outermost atom lies at a depth of 0.0 Å for Si and 0.1 Å for Pt", "note": "The lattice lengths are the unstrained crystal's, and the bare levels the strained film's.", "bare_work_function_eV": 5.35}, "fit": "2 cells of Pt₂Si(100) on 1 of ZrO₂(111), with [01-1] along [1-10], in 49.6 Å² and 120 atoms; the film is strained by +4.8% and +1.0% in the plane and −3.3% along its normal", "values": {"electron_barrier_eV": 1.53, "hole_barrier_eV": 3.67, "work_of_separation_J_per_m2": 1.47, "shortest_distance_across_A": 1.7, "interface_dipole_eV": 1.11}, "standard_errors": {}, "definitions": {"electron_barrier_eV": "The substrate's conduction edge less the Fermi level.", "hole_barrier_eV": "The Fermi level less the substrate's valence edge.", "work_of_separation_J_per_m2": "The energy to part the interface into two relaxed slabs, with the film still strained.", "shortest_distance_across_A": "The shortest distance between an atom of the substrate and one of the film.", "interface_dipole_eV": "How far joining raises the film's levels against the substrate's, from where a common vacuum level puts them."}, "search": ["the learned potential PET-MAD, with D3's dispersion, relaxed 32 placings, and has a work of separation of 1.54 J/m² for this one", "ZrO₂ ends, before relaxing and in one cell of its face, in O₂, O₂ at 0.6 Å, Zr₃ at 1.1 Å, Zr at 1.4 Å", "Pt₂Si ends, before relaxing and in one cell of its face, in Pt₂Si, Pt₂Si at 2.0 Å"], "other_endings": [], "bonding": "shortest distance across 1.70 Å (Si–O, the film's atom first); contacts within 1.17 times their covalent radii and 0.7 Å of both atoms' shortest: Si–O 4.0 per nm² at 1.70–1.73 Å, Pt–O 2.0 per nm² at 2.13 Å, Pt–Zr 8.1 per nm² at 2.82–3.47 Å", "structure": {"cell_A": [[7.327, 0.0, 0.0], [-3.116, 6.769, 0.0], [0.0, 0.0, 44.8]], "symbols": "O O O O Zr Zr Zr Zr O O O O O O O O Zr Zr Zr Zr O O O O O O O O Zr Zr Zr Zr O O O O O O O O Zr Zr Zr Zr O O O O O O O O Zr Zr Zr Zr O O O O O O O O Zr Zr Zr Zr O O O O O O O O Zr Zr Zr Zr O O O O Pt Pt Si Pt Pt Si Pt Pt Si Pt Pt Si Pt Pt Si Pt Pt Si Pt Pt Si Pt Pt Si Pt Pt Si Pt Pt Si Pt Pt Si Pt Pt Si", "substrate_atoms": 84, "positions_from_the_learned_potential_A": [[6.12, 1.42, 7.3], [3.18, 2.11, 7.56], [-2.03, 6.33, 7.61], [1.49, 5.47, 7.81], [3.32, 6.47, 8.24], [2.84, 0.13, 8.31], [5.08, 2.65, 8.49], [1.76, 3.42, 8.57], [3.68, 4.3, 8.9], [-0.31, 3.42, 8.95], [4.78, 0.87, 9.42], [1.82, 1.55, 9.56], [-0.54, 5.91, 10.09], [3.84, 6.56, 10.29], [1.68, 4.11, 10.52], [5.11, 3.12, 10.71], [-0.35, 4.11, 11.03], [3.6, 4.58, 11.14], [1.52, 0.55, 11.31], [5.43, 1.0, 11.42], [-0.0, 2.0, 11.76], [3.43, 0.97, 11.95], [-1.9, 5.33, 12.15], [2.57, 6.01, 12.41], [3.11, 3.56, 12.88], [0.25, 4.26, 13.13], [5.36, 1.88, 13.37], [1.46, 0.83, 13.54], [3.37, 1.81, 13.91], [-0.05, 2.28, 13.99], [2.12, 5.0, 14.15], [-1.3, 5.48, 14.23], [0.6, 6.45, 14.59], [4.04, 5.4, 14.77], [1.82, 3.02, 15.01], [-1.04, 3.73, 15.26], [-0.5, 1.24, 15.72], [3.97, 1.95, 15.97], [-1.36, 6.34, 16.21], [2.07, 5.28, 16.38], [3.97, 6.26, 16.75], [0.55, 6.74, 16.83], [5.84, 2.68, 16.99], [2.42, 3.16, 17.07], [4.32, 4.14, 17.43], [0.43, 3.08, 17.61], [5.54, 0.71, 17.85], [2.67, 1.41, 18.1], [0.11, 5.7, 18.56], [-2.76, 6.4, 18.81], [2.35, 4.03, 19.05], [5.78, 2.97, 19.22], [0.37, 3.95, 19.59], [4.27, 4.43, 19.67], [2.23, 0.37, 19.83], [6.14, 0.85, 19.91], [0.72, 1.83, 20.27], [4.15, 0.77, 20.45], [-1.19, 5.16, 20.69], [3.28, 5.87, 20.94], [3.85, 3.41, 21.44], [0.97, 4.08, 21.67], [6.09, 1.64, 21.92], [2.19, 0.67, 22.09], [4.09, 1.64, 22.42], [0.67, 2.1, 22.5], [2.83, 4.88, 22.68], [-0.6, 5.31, 22.73], [1.26, 6.28, 23.12], [4.73, 5.33, 23.31], [2.53, 2.91, 23.55], [-0.44, 3.49, 23.68], [0.33, 1.13, 24.33], [4.67, 1.74, 24.5], [-0.64, 5.94, 24.79], [2.76, 5.22, 24.92], [-2.63, 6.07, 25.33], [1.14, 6.64, 25.41], [-0.78, 2.59, 25.43], [3.16, 3.1, 25.55], [5.03, 3.94, 25.85], [1.03, 3.36, 26.13], [6.19, 0.67, 26.32], [2.97, 1.29, 26.36], [2.58, 2.69, 37.47], [4.91, 1.19, 37.47], [2.69, 0.25, 37.5], [0.94, 6.13, 35.62], [1.32, 1.14, 35.62], [1.13, 3.64, 35.77], [2.44, 2.78, 33.75], [5.04, 1.11, 33.75], [2.69, 0.25, 33.76], [0.91, 6.16, 31.88], [1.34, 1.14, 31.9], [1.14, 3.65, 31.79], [2.47, 2.67, 29.92], [4.98, 1.14, 29.96], [2.7, 0.26, 30.02], [1.01, 6.01, 28.17], [1.7, 0.48, 27.82], [1.17, 3.75, 27.78], [-2.65, 6.08, 37.47], [-0.31, 4.58, 37.47], [4.8, 3.64, 37.5], [-1.17, 2.75, 35.62], [3.43, 4.52, 35.62], [6.35, 0.25, 35.77], [-2.78, 6.17, 33.75], [-0.18, 4.49, 33.75], [4.79, 3.64, 33.76], [-1.24, 2.76, 31.89], [3.5, 4.47, 31.81], [6.34, 0.24, 31.85], [-2.74, 6.21, 29.97], [-0.38, 4.58, 30.08], [4.78, 3.57, 29.84], [-0.09, 2.21, 28.93], [3.33, 4.58, 28.19], [6.37, 0.22, 27.97]], "relaxed_positions_A": [[6.12, 1.42, 7.3], [3.18, 2.11, 7.56], [-2.03, 6.33, 7.61], [1.49, 5.47, 7.81], [3.32, 6.47, 8.24], [2.84, 0.13, 8.31], [5.08, 2.65, 8.49], [1.76, 3.42, 8.57], [3.68, 4.3, 8.9], [-0.31, 3.42, 8.95], [4.78, 0.87, 9.42], [1.82, 1.55, 9.56], [-0.54, 5.91, 10.09], [3.84, 6.56, 10.29], [1.68, 4.11, 10.52], [5.11, 3.12, 10.71], [-0.35, 4.11, 11.03], [3.6, 4.58, 11.14], [1.52, 0.55, 11.31], [5.43, 1.0, 11.42], [-0.0, 2.0, 11.76], [3.43, 0.97, 11.95], [-1.9, 5.33, 12.15], [2.57, 6.01, 12.41], [3.11, 3.56, 12.88], [0.25, 4.26, 13.13], [5.36, 1.88, 13.37], [1.46, 0.83, 13.54], [3.37, 1.81, 13.91], [-0.05, 2.28, 13.99], [2.12, 5.0, 14.15], [-1.3, 5.48, 14.23], [0.6, 6.45, 14.59], [4.04, 5.4, 14.77], [1.82, 3.02, 15.01], [-1.04, 3.73, 15.26], [-0.5, 1.24, 15.72], [3.97, 1.95, 15.97], [-1.36, 6.34, 16.21], [2.07, 5.28, 16.38], [3.97, 6.26, 16.75], [0.55, 6.74, 16.83], [5.84, 2.68, 16.99], [2.42, 3.16, 17.07], [4.32, 4.14, 17.43], [0.43, 3.08, 17.61], [5.54, 0.71, 17.85], [2.67, 1.41, 18.1], [0.11, 5.7, 18.56], [-2.76, 6.4, 18.81], [2.35, 4.03, 19.05], [5.78, 2.97, 19.22], [0.37, 3.95, 19.59], [4.27, 4.43, 19.67], [2.23, 0.37, 19.83], [6.14, 0.85, 19.91], [0.72, 1.83, 20.27], [4.15, 0.77, 20.45], [-1.19, 5.16, 20.69], [3.28, 5.87, 20.94], [3.86, 3.4, 21.41], [0.96, 4.07, 21.66], [6.09, 1.65, 21.91], [2.18, 0.67, 22.08], [4.09, 1.64, 22.43], [0.66, 2.1, 22.53], [2.82, 4.87, 22.67], [-0.6, 5.3, 22.75], [1.26, 6.29, 23.11], [4.73, 5.32, 23.29], [2.55, 2.9, 23.52], [-0.42, 3.49, 23.72], [0.35, 1.13, 24.35], [4.68, 1.75, 24.5], [-0.65, 5.96, 24.79], [2.77, 5.21, 24.88], [-2.64, 6.06, 25.33], [1.14, 6.64, 25.4], [-0.76, 2.58, 25.51], [3.19, 3.09, 25.53], [5.05, 3.95, 25.86], [1.08, 3.39, 26.05], [6.17, 0.62, 26.3], [2.99, 1.3, 26.36], [2.57, 2.69, 37.46], [4.9, 1.19, 37.46], [2.69, 0.25, 37.49], [0.93, 6.13, 35.61], [1.32, 1.14, 35.61], [1.13, 3.63, 35.77], [2.43, 2.78, 33.75], [5.03, 1.1, 33.75], [2.68, 0.25, 33.75], [0.91, 6.16, 31.89], [1.34, 1.15, 31.87], [1.14, 3.64, 31.77], [2.46, 2.66, 29.86], [5.01, 1.1, 29.96], [2.69, 0.26, 30.02], [0.98, 6.01, 28.15], [1.65, 0.51, 27.81], [1.2, 3.77, 27.7], [-2.65, 6.08, 37.46], [-0.32, 4.58, 37.46], [4.79, 3.64, 37.49], [-1.17, 2.75, 35.61], [3.43, 4.52, 35.61], [6.35, 0.25, 35.77], [-2.79, 6.17, 33.75], [-0.19, 4.49, 33.75], [4.79, 3.64, 33.75], [-1.24, 2.75, 31.88], [3.5, 4.46, 31.79], [6.35, 0.22, 31.84], [-2.76, 6.2, 29.94], [-0.38, 4.6, 30.09], [4.8, 3.54, 29.81], [-0.21, 2.32, 28.75], [3.34, 4.58, 28.17], [6.35, 0.22, 27.97]], "largest_force_eV_per_A": 0.048}, "notes_on_the_results": {"warnings": ["The joined cell has rearranged, moving an atom of Pt in Pt₂Si by 1.3 Å, and another search could end elsewhere."]}, "run_times": ["structure search with the learned potential PET-MAD and D3 (120 atoms): 227 s on 16 vCPUs (Intel Xeon).", "r²SCAN+rVV10 potentials and edges of a bulk crystal in our DFT code (12 atoms): 6 s on 16 vCPUs (AMD EPYC).", "HSE06 band edges of a bulk crystal in our DFT code (12 atoms): 7 s on 16 vCPUs (AMD EPYC).", "r²SCAN+rVV10 relaxation of a slab in our DFT code, 3 runs (36 to 120 atoms): 123 to 818 s each on 16 vCPUs (Intel Xeon).", "r²SCAN+rVV10 single point of a slab in our DFT code, 3 runs (36 to 120 atoms): 100 to 902 s each on 16 vCPUs (Intel Xeon)."]}